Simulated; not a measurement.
{"material": "Pm-3m PrMg(100) on I-42m Ag₂ZnSnS₄(001)", "family": "metals on semiconductors and insulators", "design": {"substrate": "Ag2ZnSnS4", "film": "PrMg", "fit": 1}, "method": "One abrupt interface between two stoichiometric slabs in vacuum, at 0 K, with the film strained to the substrate. Indices are on the axes of each space group's standard setting. Each crystal was relaxed beforehand in r²SCAN+rVV10 in VASP. The learned potential PET-MAD ranked its faces and endings, and with D3 chose the arrangement, and but for magnetic metals and some other magnets set the film's thinning and inner displacements and each slab's far face, which DFT holds as they are. r²SCAN+rVV10 in our DFT code (PAW, 480 eV, dipole correction) relaxed up to 6 Å on each side of the interface, and the same atoms of each slab alone, for up to three pairs of endings. The values are those of the pair with the highest work of separation less the cost of its two cuts, which is the potential's less what the bare slabs gain in DFT. Band edges are those of the unstrained bulk crystals in HSE06, plus any spin–orbit shift from r²SCAN in VASP, lined up by the atoms' potentials in each slab's middle, and followed to the interface along any field there.", "check_against_measurements": {"summary": "The barriers were compared with published measurements on 249 pairs, whatever face was measured and with a pair's two barriers related by its measured gap, and were 0.45 eV off for electrons and 0.53 for holes (root mean square), with the largest misses on wide gaps. Their differences between two substrates under one metal beat predicting none, though for electrons only narrowly without the gaps of over 5 eV, but those between two metals on one substrate didn't: they were 0.44 eV off against 0.38, though 70% of those measured at 0.2 eV or more had the right sign. The works were compared with those of 62 pairs, mostly from liquid drops on ceramics or glass and then raised by 28% (the median by which the solid metals' calculated surface energies exceed their liquids' measured surface tensions), and were 0.76 J/m² too high on average, most of all on nitrides, SiC and diamond, and their differences were worse than predicting none (1.04 against 0.54 J/m²). The dipole is unchecked. Where two metals' barriers were calculated to differ by 0.65 eV or more, the measured difference was typically a third of that, so a ranking of metals is the calculation's, and may not hold in real contacts. The 25 electron barriers that were calculated at 0.6 eV or less, with 1.5 eV or more for holes, were 0.5 eV too low on average. About a fifth of the library was added after this comparison: most of its magnets, ordered alloys and semimetals, every crystal of over 24 atoms, and those with Pr, Nd or a noble gas. Eleven electron barriers with those metals, seven of them Cr's, were then 0.77 eV off, or 0.43 without Cr on BN, which was 2.2 eV too low. Three more were stopped unfinished.", "properties": {"electron barrier": {"bar": "missed, with an error in a change of substrate of 0.63 eV, against a bar of 0.40 and 1.31 for predicting no change", "least_change_taken_as_resolved": "0.65 eV"}, "hole barrier": {"bar": "missed, with an error in a change of substrate of 0.80 eV, against a bar of 0.40 and 1.71 for predicting no change", "least_change_taken_as_resolved": "0.8 eV"}}, "failed": {"a barrier's change between two metals on one substrate": "an error of 0.44 eV, against a bar of 0.40 and 0.38 for predicting no change", "work of separation": "an error in a change of 1.04 J/m², against a bar of 0.45 and 0.54 for predicting no change"}}, "warnings": ["The 4f electrons of Pr are held in the core, as for a trivalent atom, by pslibrary's PAW files with an added f projector that was set by agreement with VASP.", "Nothing tests how far the two crystals would react in time, or whether this interface could be grown. Other faces, endings or oxygen contents can give very different values."], "caution": "Some of these results are doubtful; see the notes after them.", "substrate": {"formula": "Ag2ZnSnS4", "space_group": "I-42m", "lattice_lengths_A": [5.451, 5.451, 12.152], "face": "(001)", "cells_in_the_ending": 1, "outer_planes_before_relaxing": "Ag, S₂ at 1.6 Å (the cut goes through a plane of Ag₂, and leaves it partly filled, with Ag)", "on_the_relaxed_bare_face": "each element's outermost atom lies at a depth of 0.0 Å for Ag, 0.4 Å for S, 1.8 Å for Zn and 1.9 Å for Sn", "hse06_gap_eV": 1.32, "r2scan_rvv10_gap_without_spin_orbit_coupling_eV": 0.64, "spin_orbit_coupling_included": true, "bare_ionisation_energy_eV": 5.62, "bare_electron_affinity_eV": 4.3}, "film": {"formula": "PrMg", "space_group": "Pm-3m", "lattice_lengths_A": [3.909, 3.909, 3.909], "face": "(100)", "cells_in_the_ending": 1, "outer_planes_before_relaxing": "Pr, Mg at 2.0 Å", "on_the_relaxed_bare_face": "each element's outermost atom lies at a depth of 0.0 Å for Pr and 1.9 Å for Mg", "note": "The lattice lengths are the unstrained crystal's, and the bare levels the strained film's.", "bare_work_function_eV": 2.59}, "fit": "2 cells of PrMg(100) on 1 of Ag₂ZnSnS₄(001), with [01-1] along [100], in 29.7 Å² and 44 atoms; the film is strained by −1.4% and −1.4% in the plane and +2.3% along its normal", "values": {"electron_barrier_eV": 0.43, "hole_barrier_eV": 0.89, "work_of_separation_J_per_m2": 3.17, "shortest_distance_across_A": 2.61, "interface_dipole_eV": -2.14}, "standard_errors": {}, "definitions": {"electron_barrier_eV": "The substrate's conduction edge less the Fermi level.", "hole_barrier_eV": "The Fermi level less the substrate's valence edge.", "work_of_separation_J_per_m2": "The energy to part the interface into two relaxed slabs, with the film still strained.", "shortest_distance_across_A": "The shortest distance between an atom of the substrate and one of the film.", "interface_dipole_eV": "How far joining raises the film's levels against the substrate's, from where a common vacuum level puts them."}, "search": ["the learned potential PET-MAD, with D3's dispersion, relaxed 32 placings of 2 pairs of endings, and has a work of separation of 3.11 J/m² for this one", "Ag₂ZnSnS₄ ends, before relaxing and in one cell of its face, in Ag, S₂ at 1.6 Å (the cut goes through a plane of Ag₂, and leaves it partly filled, with Ag)", "PrMg ends, before relaxing and in one cell of its face, in Pr, Mg at 2.0 Å", "the potential has no spin, and was given La in place of Pr"], "other_endings": [], "bonding": "shortest distance across 2.61 Å (Mg–S, the film's atom first); contacts within 1.17 times their covalent radii and 0.7 Å of both atoms' shortest: Mg–S 3.4 per nm² at 2.61 Å, Pr–S 16.8 per nm² at 2.75–2.83 Å, Pr–Ag 13.5 per nm² at 3.13–3.22 Å", "structure": {"cell_A": [[5.451, 0.0, 0.0], [0.0, 5.451, 0.0], [0.0, 0.0, 48.0]], "symbols": "Ag S S Zn Sn S S Ag Ag S S Zn Sn S S Ag Ag S S Zn Sn S S Ag Ag S S Zn Sn S S Ag Mg Pr Mg Pr Mg Pr Mg Pr Mg Pr Mg Pr", "substrate_atoms": 32, "positions_from_the_learned_potential_A": [[2.72, 0.0, 6.72], [1.13, 1.62, 7.13], [4.31, 3.84, 7.12], [2.72, 2.73, 8.51], [5.45, 0.0, 8.57], [4.03, 1.4, 9.96], [1.42, 4.07, 9.96], [0.0, 2.73, 11.6], [2.73, 0.0, 11.6], [4.12, 4.12, 13.24], [1.33, 1.33, 13.24], [0.0, 0.0, 14.64], [2.73, 2.73, 14.64], [1.33, 4.12, 16.04], [4.12, 1.33, 16.04], [2.73, 0.0, 17.68], [0.0, 2.73, 17.68], [1.4, 1.4, 19.32], [4.05, 4.05, 19.32], [2.73, 2.73, 20.72], [0.0, 0.0, 20.72], [4.05, 1.4, 22.12], [1.4, 4.05, 22.12], [0.0, 2.73, 23.76], [2.73, 0.0, 23.76], [3.99, 4.0, 25.42], [1.42, 1.41, 25.39], [5.01, 0.42, 26.13], [2.24, 3.12, 27.08], [1.72, 1.19, 30.38], [4.03, 1.41, 27.9], [4.68, 3.85, 29.02], [1.81, 1.17, 41.28], [1.8, 3.89, 39.2], [1.8, 1.17, 37.14], [1.82, 3.9, 35.08], [1.75, 1.17, 33.04], [1.88, 3.91, 30.77], [4.53, 3.89, 41.28], [4.53, 1.17, 39.2], [4.53, 3.9, 37.14], [4.5, 1.17, 35.1], [4.59, 3.89, 33.0], [4.46, 1.14, 30.67]], "relaxed_positions_A": [[2.72, 0.0, 6.72], [1.13, 1.62, 7.13], [4.31, 3.84, 7.12], [2.72, 2.73, 8.51], [5.45, 0.0, 8.57], [4.03, 1.4, 9.96], [1.42, 4.07, 9.96], [0.0, 2.73, 11.6], [2.73, 0.0, 11.6], [4.12, 4.12, 13.24], [1.33, 1.33, 13.24], [0.0, 0.0, 14.64], [2.73, 2.73, 14.64], [1.33, 4.12, 16.04], [4.12, 1.33, 16.04], [2.73, 0.0, 17.68], [0.0, 2.73, 17.68], [1.4, 1.4, 19.32], [4.05, 4.05, 19.32], [2.73, 2.73, 20.72], [0.0, 0.0, 20.72], [4.05, 1.4, 22.12], [1.4, 4.05, 22.12], [0.0, 2.73, 23.76], [2.73, 0.0, 23.76], [4.04, 4.06, 25.44], [1.45, 1.44, 25.39], [5.05, 0.47, 26.18], [2.31, 3.12, 27.08], [1.64, 1.2, 30.3], [4.1, 1.46, 27.96], [4.51, 3.9, 29.16], [1.7, 1.18, 40.97], [1.7, 3.91, 38.89], [1.69, 1.18, 36.82], [1.71, 3.91, 34.89], [1.66, 1.2, 32.9], [1.73, 3.93, 30.79], [4.42, 3.9, 40.97], [4.42, 1.18, 38.89], [4.42, 3.91, 36.82], [4.41, 1.18, 34.91], [4.45, 3.89, 32.91], [4.38, 1.16, 30.77]], "largest_force_eV_per_A": 0.078}, "notes_on_the_results": {"known_limit": "Against measurements of liquid metals on crystals with a gap, this method's works of separation did worse than predicting no change. They are those of ideal, clean faces, and can be many times the measured ones, above all on diamond, SiC and nitrides. Our DFT code often warns that a k-mesh, which is shifted off Γ, lacks the crystal's symmetry. For 107 bulk crystals with that warning, the HSE06 gaps were within 0.1 eV of VASP's. Its effect on the slabs is untested. ", "warnings": ["Ag₂ZnSnS₄'s bare levels, and so the dipole, are those of its partly filled plane, and may be far from a real surface's. So may the line-up, where the crystals hardly bond.", "The joined cell has rearranged, moving an atom of S in Ag₂ZnSnS₄ by 3.3 Å, and another search could end elsewhere.", "The crystals have begun to react or mix, and the values include that. These atoms have lost at least half of their shortest bonds to their own crystal, and are bonded to the other: 1 S of Ag₂ZnSnS₄ (from Sn to Mg)."]}, "run_times": ["structure search with the learned potential PET-MAD and D3 (44 atoms): 87 s on 16 vCPUs (Intel Xeon).", "r²SCAN+rVV10 potentials and edges of a bulk crystal in our DFT code (8 atoms): 5 s on 16 vCPUs (AMD EPYC).", "HSE06 band edges of a bulk crystal in our DFT code (8 atoms): 12 s on 16 vCPUs (AMD EPYC).", "r²SCAN+rVV10 relaxation of a slab in our DFT code, 3 runs (12 to 44 atoms): 33 to 396 s each on 16 vCPUs (Intel Xeon).", "r²SCAN+rVV10 single point of a slab in our DFT code, 3 runs (12 to 44 atoms): 15 to 86 s each on 16 vCPUs (Intel Xeon)."]}